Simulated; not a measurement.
{"formula": "W2Mo5", "space_group": "C2/m", "property": "Bader charges", "method": {"name": "r²SCAN, with Bader's analysis of the density", "program": "our DFT code", "known_error": "In our tests on over 100 crystals, our DFT code's and VASP's mean charges of an element differed by 0.01 e in the median, and by about 0.3 e at most, in perchlorates, where our DFT code's match a calculation with all the electrons."}, "notes": ["A Bader charge is not an oxidation state: in a salt it's usually smaller, and in an alloy it also counts how the atoms share the space.", "Our own script averages the atoms' charges, and gives any maximum of the density on a bond between two like atoms of a non-metal or metalloid to those atoms.", "Electrons between the atoms, as in an electride, count as an atom's unless the density has a maximum there.", "The values leave out spin–orbit coupling."], "structure": {"cell": {"a": 9.981, "b": 3.156, "c": 7.057, "beta": 98.18}, "sites": [["W", "4i", 0.4284, 0, 0.2858], ["Mo", "2a", 0, 0, 0], ["Mo", "4i", 0.1427, 0, 0.4281], ["Mo", "4i", 0.2858, 0, 0.8572]], "relaxed_in": "r²SCAN", "starting_structure": "a guess, made by putting other elements into another crystal's structure, and relaxing or resizing it with learned potentials"}, "values": {"mean_charges_e": {"W": -0.12, "Mo": 0.05}, "mean_basin_volumes_Å3": {"W": 16.7, "Mo": 15.3}}, "ground_state": {"method": "r²SCAN", "program": "our DFT code", "energy_above_hull_meV_per_atom": 3, "magnetic_order": "none"}, "run_times": {"this_property": ["Our DFT code, r²SCAN single point with Bader charges (7 atoms, 960 k-points): 16 s on 16 vCPUs (AMD EPYC)."]}}